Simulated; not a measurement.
{"property": "how strain changes a point defect's energies", "host": "polar Hf0.5Zr0.5O2 with its cations ordered", "formula": "HfZrO4", "defect": "Sc on a site of Hf paired with Sc on a site of Hf", "symbol": "Sc_Hf–Sc_Hf", "method": "Plane-wave PAW DFT, in a supercell of 144 sites with one k-point away from Γ, Gaussian smearing of 0.01 eV and no symmetry, at 0 K and without vibrations, dispersion or spin–orbit coupling. Each charge starts from its own lowest site, structure and spin, which a search of many sites, rebonded shapes and random moves had found in r²SCAN and HSE06, without strain and with an older build. HSE06 relaxed the atoms to 0.005 eV/Å without strain, and to 0.01 at each strain of the series. DD-r²SCAN and r²SCAN each moved the atoms again, without strain. Each method has its own lattice and elastic constants, and its cutoff's middle is 510 eV in HSE06, 570 eV in DD-r²SCAN and 570 eV in r²SCAN. DD-r²SCAN is a dielectric-dependent global hybrid on r²SCAN, whose 20.5% of exact exchange is the inverse of r²SCAN's optical permittivity. Each relaxed cell was searched for lower electronic states. A strained one starts from the unstrained structure and magnetic order, so another form may come lower under strain. Dipoles come from the stress less the perfect supercell's, averaged over the defect's own symmetry. Charged formation energies have Kumagai and Oba's correction, with r²SCAN's static permittivity and its slope in the strain. Their dipoles take the band edge's own slope, in place of the program's estimated offset.", "known_error": "Against measurements, and as a share of their mean size, HSE06 missed the volumes of 12 dopants in Si, Ge, GaAs and diamond by 20% on average, the pressure shifts of 16 levels in Si, Ge, GaAs and InP by 19%, and the traceless dipoles of 6 defects in Si and diamond by 26%, with every clear sign right. Most of those levels' shifts are largely the band's own. No other host was checked, and so no oxide or nitride.", "definitions": "Strain and stress are positive in tension. The conventional cell's a lies along x and its b in the plane of x and y, and tensors are listed as xx, yy, zz, yz, xz and xy. The elastic dipole is minus the formation energy's slope in the strain, with the atoms' chemical potentials fixed. The relaxation volume is that energy's slope in the pressure, where 1 Å³ is 6.24 meV/GPa. It's the crystal's change of volume at a fixed number of sites. An atom's listed neighbours are only its nearest, and may leave out bonds that are over about a tenth longer. A charged defect's values depend on where its electrons go, and have the Fermi level tied to the valence band's top unless they name the conduction band. Where a strain splits either edge, dipoles and slopes take its mean, while the series takes the highest valence state and the lowest conduction one. Under biaxial strain the crystal is a film on the named plane with a free face, and under uniaxial stress a bar along the named direction with free sides, both by linear elasticity. The values hold only for the printed form and its copies under the host's symmetry. Any form on an unlike site or along an unlike bond wasn't strained, though it can lie close in energy and have slopes of the other sign.", "notes": ["At the charge -2: In the search this pair lay above its separated parts at every Fermi level, so it isn't bound, and would last only while they can't move.", "By the search it can also take the charge +1, at which it wasn't strained."], "host_crystal": {"space_group": "Pc", "a_b_c_Å": {"HSE06": [5.256, 5.046, 5.072], "DD-r²SCAN": [5.242, 5.034, 5.059], "r²SCAN": [5.265, 5.051, 5.078]}, "β_in_HSE06_degrees": 90.2, "volume_per_atom_Å3": {"HSE06": 11.21, "DD-r²SCAN": 11.13, "r²SCAN": 11.25}, "bulk_modulus_GPa": {"HSE06": 215, "DD-r²SCAN": 227, "r²SCAN": 214}, "elastic_constants_in_HSE06_GPa": {"C11": 370, "C12": 141, "C13": 105, "C22": 415, "C23": 132, "C25": 3, "C33": 406, "C35": 3, "C44": 95, "C46": -2, "C55": 88, "C66": 130}, "band_gap_eV": {"HSE06": 5.63, "DD-r²SCAN": 6.36, "r²SCAN": 4.47}, "gap_under_pressure_meV_per_GPa": {"HSE06": 10.9, "DD-r²SCAN": 13.5, "r²SCAN": 13.0}, "dipole_to_add_per_unit_charge_for_the_conduction_band_in_HSE06_eV": [-0.3, 3.6, 4.3, 0.0, 0.6, 0.0]}, "states": [{"charge": 0, "net_spin_μB": 0, "structure_in_HSE06": {"point_group_within_0.1_Å": "1", "in_words": "One Sc has 7 O at 2.01 to 2.26 Å, and lies 0.28 Å from a site of Hf, which in the perfect crystal has 7 neighbours at a mean 2.15 Å. One Sc has 6 O at 2.10 to 2.19 Å and 1 O at 2.39 Å, and lies on a site of Hf, which in the perfect crystal has 7 neighbours at a mean 2.15 Å. The host's other largest moves are O by 0.93 Å and O by 0.38 Å.", "nearest_atoms_Å": ["Sc 1.34 -1.52 -0.05", "Sc -1.34 1.51 0.05", "O -2.75 2.35 1.22", "O -1.32 -0.25 -0.96", "O -0.07 2.70 1.20", "O -0.12 -2.42 1.15", "O 2.93 -0.36 -0.85", "O 2.38 -2.83 -1.37", "O 2.53 -2.81 1.17", "O -0.23 2.65 -1.38", "O 1.83 -0.40 1.72", "O 0.09 0.06 -0.90", "O -0.81 0.33 1.79", "O -2.93 2.29 -1.36", "O -0.30 -2.53 -1.45"]}, "Bader_charges_and_volumes_in_HSE06": "Sc +2.15 e and 8.2 Å³; Sc +2.18 e and 8.2 Å³; the perfect host's Hf +2.78 e and 9.7 Å³; the perfect host's O -1.38 e and 11.9 Å³; the perfect host's Zr +2.74 e and 9.8 Å³", "elastic_dipole_eV": {"HSE06": [-1.3, 6.7, 9.7, 0.3, -2.4, 0.1], "DD-r²SCAN": [-1.4, 7.1, 10.1, 0.5, -2.6, -0.1], "r²SCAN": [-1.2, 7.1, 9.9, 0.4, -2.6, -0.1]}, "relaxation_volume_Å3": {"HSE06": 3.5, "DD-r²SCAN": 3.6, "r²SCAN": 3.8}, "slopes_of_the_formation_energy": {"meV_per_%_of_biaxial_strain": {"(0 0 1)": {"HSE06": 2, "DD-r²SCAN": 4, "r²SCAN": 2}}, "meV_per_%_of_strain_under_uniaxial_stress": {"[1 0 0]": {"HSE06": 49, "DD-r²SCAN": 54, "r²SCAN": 52}}}}, {"charge": -2, "net_spin_μB": 0, "structure_in_HSE06": {"point_group_within_0.1_Å": "1", "in_words": "One Sc has 7 O at 2.07 to 2.37 Å, and lies on a site of Hf, which in the perfect crystal has 7 neighbours at a mean 2.15 Å. One Sc has 7 O at 2.04 to 2.35 Å, and lies on a site of Hf, which in the perfect crystal has 7 neighbours at a mean 2.15 Å.", "nearest_atoms_Å": ["Sc -1.30 -1.32 0.00", "Sc 1.30 1.32 0.00", "O 0.39 -0.32 -0.79", "O -2.25 0.35 -0.76", "O -0.10 2.35 1.24", "O -0.80 -0.35 1.85", "O 3.05 0.31 -0.77", "O 1.84 0.33 1.83", "O -2.73 -2.35 1.24", "O -0.26 -2.75 -1.29", "O 2.38 2.73 -1.29", "O -0.07 -2.72 1.26", "O 2.55 2.72 1.26", "O -0.32 2.39 -1.32", "O -2.95 -2.39 -1.32"]}, "Bader_charges_and_volumes_in_HSE06": "Sc +2.18 e and 8.3 Å³; Sc +2.18 e and 8.3 Å³", "elastic_dipole_eV": {"HSE06": [-1.6, 6.0, 5.2, 0.1, 0.2, 0.0], "DD-r²SCAN": [-1.3, 6.5, 5.7, 0.0, 0.0, 0.0], "r²SCAN": [-1.4, 6.0, 5.5, 0.0, 0.0, 0.0]}, "relaxation_volume_Å3": {"HSE06": 2.1, "DD-r²SCAN": 2.4, "r²SCAN": 2.4}, "relaxation_volume_with_the_Fermi_level_at_the_conduction_band_Å3": {"HSE06": -1.4, "DD-r²SCAN": -1.9, "r²SCAN": -1.8}, "slopes_of_the_formation_energy": {"meV_per_%_of_biaxial_strain": {"(0 0 1)": {"HSE06": -14, "DD-r²SCAN": -18, "r²SCAN": -13}}, "meV_per_%_of_strain_under_uniaxial_stress": {"[1 0 0]": {"HSE06": 41, "DD-r²SCAN": 42, "r²SCAN": 41}}}}], "levels": [{"transition": "(0/-2)", "above_the_valence_band_eV": {"HSE06": 1.34, "DD-r²SCAN": 1.59, "r²SCAN": 0.49}, "growth_of_its_distance_from_the_valence_band_meV_per_GPa": {"HSE06": -4, "DD-r²SCAN": -4, "r²SCAN": -5}, "growth_of_its_distance_from_the_conduction_band_meV_per_GPa": {"HSE06": 15, "DD-r²SCAN": 17, "r²SCAN": 18}}], "agreement_of_the_methods": "Each of the defect's volumes and slopes has 3 methods. Of the 8 that aren't close to zero, they agree on every sign, and their range is a median 13% of the largest size. They agree on the order of the charges' volumes.", "series_in_HSE06": {"hydrostatic_pressure": {"volume_change_%": [-1.5, 0.0, 1.5], "pressure_GPa": [3.38, 0.0, -3.06], "band_gap_eV": [5.668, 5.627, 5.598], "charge_0": {"change_in_formation_energy_meV": [68, 0, -74], "mean_distance_from_Sc_to_its_5_nearest_O_Å": [2.082, 2.087, 2.092], "mean_distance_from_Sc_to_its_6_nearest_O_Å": [2.131, 2.138, 2.144]}, "charge_-2": {"change_in_formation_energy_meV": [45, 0, -44], "mean_distance_from_Sc_to_its_6_nearest_O_Å": [2.148, 2.156, 2.163]}, "(0/-2)_above_the_valence_band_eV": [1.33, 1.342, 1.357]}, "biaxial_strain_on_(0 0 1)": {"strain_%": [-2.0, -1.0, 0.0, 1.0, 2.0], "stress_GPa": [-10.21, -4.89, 0.0, 4.36, 8.01], "volume_change_per_unit_strain": 1.42, "band_gap_eV": [5.648, 5.638, 5.627, 5.625, 5.643], "rise_of_the_valence_top_beyond_its_mean_slope_meV": [0, -1, 0, -4, -19], "charge_0": {"change_in_formation_energy_meV": [-36, -10, 0, -4, -17], "mean_distance_from_Sc_to_its_5_nearest_O_Å": [2.081, 2.085, 2.087, 2.089, 2.089], "mean_distance_from_Sc_to_its_6_nearest_O_Å": [2.125, 2.132, 2.138, 2.143, 2.145]}, "charge_-2": {"change_in_formation_energy_meV": [-7, 8, 0, -20, -40], "mean_distance_from_Sc_to_its_6_nearest_O_Å": [2.143, 2.15, 2.156, 2.161, 2.163]}, "(0/-2)_above_the_valence_band_eV": [1.356, 1.351, 1.342, 1.334, 1.33]}, "uniaxial_stress_along_[1 0 0]": {"strain_%": [-1.0, 0.0, 1.0], "stress_GPa": [-3.24, 0.0, 2.98], "volume_change_per_unit_strain": 0.55, "band_gap_eV": [5.607, 5.627, 5.648], "charge_0": {"change_in_formation_energy_meV": [-53, 0, 45], "mean_distance_from_Sc_to_its_5_nearest_O_Å": [2.088, 2.087, 2.086], "mean_distance_from_Sc_to_its_6_nearest_O_Å": [2.137, 2.138, 2.138]}, "charge_-2": {"change_in_formation_energy_meV": [-45, 0, 38], "mean_distance_from_Sc_to_its_6_nearest_O_Å": [2.156, 2.156, 2.156]}, "(0/-2)_above_the_valence_band_eV": [1.345, 1.342, 1.338]}}, "run_times": ["HSE06 relaxation and search for lower states of the perfect supercell, in the DFT code (144 atoms): 38 s on one H100.", "HSE06 relaxation and search for lower states, in the DFT code, 2 runs (144 atoms): 39 to 79 s each on one H100.", "HSE06 relaxations and searches for lower states under strain of the perfect supercell, in the DFT code, 2 runs (144 atoms): 71 to 140 s each on one H200.", "HSE06 relaxations and searches for lower states under strain of the perfect supercell, in the DFT code (144 atoms): 72 s on one H100.", "HSE06 relaxations and searches for lower states under strain, in the DFT code, 2 runs (144 atoms): 257 to 263 s each on one H100.", "DD-r²SCAN relaxation and search for lower states of the perfect supercell, in the DFT code (144 atoms): 51 s on one H100.", "DD-r²SCAN relaxation and search for lower states, in the DFT code, 2 runs (144 atoms): 47 to 79 s each on one H100.", "r²SCAN relaxation and search for lower states of the perfect supercell, in the DFT code (144 atoms): 185 s on 8 vCPUs (AMD EPYC).", "r²SCAN relaxation and search for lower states, in the DFT code, 2 runs (144 atoms): 348 to 412 s each on 8 vCPUs (AMD EPYC 9755)."]}